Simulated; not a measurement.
{"formula": "MnPt5Sn", "space_group": "P4/mmm", "property": "magnetic ground state among collinear orders", "method": {"name": "r²SCAN", "program": "dft", "known_error": "On metals of V to Ni other than oxides and halides in our tests, it told rightly whether a magnet has a net moment or is an antiferromagnet in 82 of 96, made strong magnets' net moments 14% too large on average, and gave moments to 13 of 22 that have no magnetic order. Its competing phases and elements may have used any of our builds. Put on one zero, their energies agreed within 0.13 meV per atom in nine of ten, but about one magnetic run in fifty ended in another state."}, "notes": ["The moments are spins alone, and a site's is that within a sphere whose radius is about 0.4 of its atom's shortest bond.", "A label such as Pt1 counts that element's sites, in the structure's order.", "The values with spin–orbit coupling rest on a further run, with no atom moved and the spins started along c. All the others leave it out.", "The polarisation is averaged over about 0.1 eV.", "Moments that are too large can reverse the polarisation's sign, as they do in iron.", "In our tests r²SCAN made most magnetic metals' net moments too large, a few by over half. A weak moment can be several times too large, and even a large one may not be real."], "caution": "Some of these results are doubtful; see the notes after them.", "values": {"magnetic_order": "ferromagnetic", "kind_of_order_is_decided_in_this_method": true, "net_moment_μB_per_formula_unit": 4.34, "magnetisation_T": 0.43, "site_moments_μB": {"Mn": 4.07, "Pt1": 0.12, "Pt2": 0.06, "Sn": -0.03}, "spin_polarisation_at_fermi_level_percent": 12, "with_spin_orbit": {"sizes_of_spin_moments_μB": {"Mn": 4.05}, "net_spin_moment_μB_per_formula_unit": 4.23}, "without_it_on_the_same_k_points": {"sizes_of_spin_moments_μB": {"Mn": 4.07}, "net_spin_moment_μB_per_formula_unit": 4.3}, "list_of_orders": [{"order": "parallel spins", "energy_meV_per_magnetic_atom": 0}, {"order": "spins opposed in none of the Mn–Mn pairs at 3.91 Å and half at 7.72 Å", "energy_meV_per_magnetic_atom": 29}, {"order": "spins opposed in half of the Mn–Mn pairs at 3.91 Å and all at 7.72 Å", "energy_meV_per_magnetic_atom": 40}, {"order": "spins opposed in half of the Mn–Mn pairs at 3.91 Å and none at 7.72 Å", "energy_meV_per_magnetic_atom": 43}, {"order": "spins opposed in all of the Mn–Mn pairs at 3.91 Å and none at 7.72 Å", "energy_meV_per_magnetic_atom": 91}]}, "structure": {"cell": {"a": 3.911, "c": 7.707}, "sites": [["Mn", "1a", 0, 0, 0], ["Pt", "1c", 0.5, 0.5, 0], ["Pt", "4i", 0, 0.5, 0.2544], ["Sn", "1d", 0.5, 0.5, 0.5]], "relaxed_in": "r²SCAN", "starting_structure": "a guess, made by putting other elements into a structure that a learned potential had relaxed, and scaling its cell"}, "ground_state": {"method": "r²SCAN", "program": "dft", "energy_above_hull_meV_per_atom": 34}, "notes_on_the_results": {"notes": ["By their coarse meshes of k-points, the list's energies can be several meV off.", "This is the lowest state found from seven collinear starts. The list's distances and energies, per Mn, are from rougher runs with fewer k-points, on the structure relaxed from parallel spins. With the two compared states relaxed and with the full k-points, the best other state of short period (spins opposed in half of the pairs at 3.91 Å and all at 7.72 Å) lies 52 meV per Mn higher. An order that turns over less often, as with two layers up and two down, or unevenly, as with one spin in four, lies closer to parallel spins, at +29 meV per Mn in the rougher runs, but isn't counted as the best other state. The list leaves out further states, from +59 up."]}}